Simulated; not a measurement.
{"series": "Ordered monolayers: R = dodecyl; bare rutile TiO₂(110); 5.23 molecules per nm²", "what_changes": "the head", "about": "These values are gathered from the members' own records, and the series may have further members that aren't given here. A pair of members is compared in the methods that have both. The methods disagree on it if two put it in opposite orders, each by more than any stated margin, and it's otherwise too close to tell if one is within that margin. Signs are counted likewise. A percentage is null where the mean size is within the margin. Agreement between methods doesn't show that they're right.", "quantities": [{"quantity": "the energy of the equation, per molecule, in eV", "methods_and_checks": ["Plane-wave PAW DFT in VASP 6.6.1, at 0 K with no vibrations. rev-vdW-DF2 relaxed the structures, and r²SCAN+rVV10, optB88-vdW and BEEF-vdW are single points on those. These calculations missed our marks against measured monolayers, as their changes of work function are off by 69 to 87%, mostly too negative, and their energies are unchecked. A second, harder search of 55 random layers found a packing over 0.1 eV lower for 3 of them, by up to 0.3 eV (16%). It moved their changes of work function, which depend strongly on the packing, by about 0.14 eV (12%) on average, and by up to 1.6 eV."], "members": [{"member": "R–COOH → RCOO* + H*", "note": "Not every molecule has a bond to the face, going by distances. Protons moved as it relaxed. In each cell the molecules have given 1 to the face, where by the equation they give 2. The values are of the relaxed structure.", "rev-vdW-DF2": -2.27, "r²SCAN+rVV10": -2.39, "optB88-vdW": -2.8, "BEEF-vdW": -1.7}, {"member": "R–NH₂ → RNH₂*", "note": "Not every molecule has a bond to the face, going by distances.", "rev-vdW-DF2": -1.9, "r²SCAN+rVV10": -1.97, "optB88-vdW": -2.39, "BEEF-vdW": -1.47}, {"member": "R–OH → RO* + H*", "note": "Not every molecule has a bond to the face, going by distances. Protons moved as it relaxed. In each cell the molecules have given 1 to the face, where by the equation they give 2. The values are of the relaxed structure.", "rev-vdW-DF2": -1.84, "r²SCAN+rVV10": -1.94, "optB88-vdW": -2.34, "BEEF-vdW": -1.35}, {"member": "R–PO(OH)₂ → RPO₃H* + H*", "note": "Not every molecule has a bond to the face, going by distances. Protons moved as it relaxed. In each cell the molecules have given 1 to the face, where by the equation they give 2. The values are of the relaxed structure.", "rev-vdW-DF2": -2.77, "r²SCAN+rVV10": -3.0, "optB88-vdW": -3.35, "BEEF-vdW": -1.95}, {"member": "R–SH → RS* + H*", "note": "Not every molecule has a bond to the face, going by distances. Protons moved as it relaxed. In each cell the molecules have given 1 to the face, where by the equation they give 2. The values are of the relaxed structure.", "rev-vdW-DF2": -1.55, "r²SCAN+rVV10": -1.62, "optB88-vdW": -2.03, "BEEF-vdW": -1.02}, {"member": "R–SO₃H → RSO₃* + H*", "note": "Not every molecule has a bond to the face, going by distances. Protons moved as it relaxed. In each cell the molecules have given 1 to the face, where by the equation they give 2. The values are of the relaxed structure.", "rev-vdW-DF2": -2.39, "r²SCAN+rVV10": -2.6, "optB88-vdW": -2.97, "BEEF-vdW": -1.72}], "agreement": {"margin": 0.1, "all methods": {"on_each_member's_sign": {"agree": 6, "disagree": 0}, "on_each_pair's_order": {"agree": 13, "disagree": 0, "too_close_to_tell": 2}}, "r²SCAN+rVV10 against rev-vdW-DF2": {"on_each_member's_sign": {"agree": 6, "disagree": 0}, "on_each_pair's_order": {"agree": 14, "disagree": 0, "too_close_to_tell": 1}, "mean_difference": -0.133, "mean_absolute_difference_as_percent_of_the_mean_size": 6.3, "mean_absolute_difference_in_changes_between_members_as_percent_of_their_mean_size": 15.3}, "optB88-vdW against rev-vdW-DF2": {"on_each_member's_sign": {"agree": 6, "disagree": 0}, "on_each_pair's_order": {"agree": 14, "disagree": 0, "too_close_to_tell": 1}, "mean_difference": -0.527, "mean_absolute_difference_as_percent_of_the_mean_size": 24.8, "mean_absolute_difference_in_changes_between_members_as_percent_of_their_mean_size": 9.9}, "BEEF-vdW against rev-vdW-DF2": {"on_each_member's_sign": {"agree": 6, "disagree": 0}, "on_each_pair's_order": {"agree": 13, "disagree": 0, "too_close_to_tell": 2}, "mean_difference": 0.585, "mean_absolute_difference_as_percent_of_the_mean_size": 27.6, "mean_absolute_difference_in_changes_between_members_as_percent_of_their_mean_size": 31.2}}}, {"quantity": "the change of work function, in eV", "methods_and_checks": ["Plane-wave PAW DFT in VASP 6.6.1, at 0 K with no vibrations. rev-vdW-DF2 relaxed the structures, and r²SCAN+rVV10, optB88-vdW and BEEF-vdW are single points on those. These calculations missed our marks against measured monolayers, as their changes of work function are off by 69 to 87%, mostly too negative, and their energies are unchecked. A second, harder search of 55 random layers found a packing over 0.1 eV lower for 3 of them, by up to 0.3 eV (16%). It moved their changes of work function, which depend strongly on the packing, by about 0.14 eV (12%) on average, and by up to 1.6 eV."], "members": [{"member": "R–COOH → RCOO* + H*", "note": "Not every molecule has a bond to the face, going by distances. Protons moved as it relaxed. In each cell the molecules have given 1 to the face, where by the equation they give 2. The values are of the relaxed structure.", "rev-vdW-DF2": -1.98, "r²SCAN+rVV10": -2.01, "optB88-vdW": -1.98, "BEEF-vdW": -1.9}, {"member": "R–NH₂ → RNH₂*", "note": "Not every molecule has a bond to the face, going by distances.", "rev-vdW-DF2": -1.78, "r²SCAN+rVV10": -1.79, "optB88-vdW": -1.78, "BEEF-vdW": -1.74}, {"member": "R–OH → RO* + H*", "note": "Not every molecule has a bond to the face, going by distances. Protons moved as it relaxed. In each cell the molecules have given 1 to the face, where by the equation they give 2. The values are of the relaxed structure.", "rev-vdW-DF2": -1.67, "r²SCAN+rVV10": -1.65, "optB88-vdW": -1.67, "BEEF-vdW": -1.61}, {"member": "R–PO(OH)₂ → RPO₃H* + H*", "note": "Not every molecule has a bond to the face, going by distances. Protons moved as it relaxed. In each cell the molecules have given 1 to the face, where by the equation they give 2. The values are of the relaxed structure.", "rev-vdW-DF2": -1.6, "r²SCAN+rVV10": -1.59, "optB88-vdW": -1.59, "BEEF-vdW": -1.53}, {"member": "R–SH → RS* + H*", "note": "Not every molecule has a bond to the face, going by distances. Protons moved as it relaxed. In each cell the molecules have given 1 to the face, where by the equation they give 2. The values are of the relaxed structure.", "rev-vdW-DF2": -0.9, "r²SCAN+rVV10": -0.83, "optB88-vdW": -0.9, "BEEF-vdW": -0.82}, {"member": "R–SO₃H → RSO₃* + H*", "note": "Not every molecule has a bond to the face, going by distances. Protons moved as it relaxed. In each cell the molecules have given 1 to the face, where by the equation they give 2. The values are of the relaxed structure.", "rev-vdW-DF2": -1.17, "r²SCAN+rVV10": -1.15, "optB88-vdW": -1.17, "BEEF-vdW": -1.08}], "agreement": {"margin": 0.3, "all methods": {"on_each_member's_sign": {"agree": 6, "disagree": 0}, "on_each_pair's_order": {"agree": 9, "disagree": 0, "too_close_to_tell": 6}}, "r²SCAN+rVV10 against rev-vdW-DF2": {"on_each_member's_sign": {"agree": 6, "disagree": 0}, "on_each_pair's_order": {"agree": 10, "disagree": 0, "too_close_to_tell": 5}, "mean_difference": 0.0133, "mean_absolute_difference_as_percent_of_the_mean_size": 1.8, "mean_absolute_difference_in_changes_between_members_as_percent_of_their_mean_size": 8.2}, "optB88-vdW against rev-vdW-DF2": {"on_each_member's_sign": {"agree": 6, "disagree": 0}, "on_each_pair's_order": {"agree": 10, "disagree": 0, "too_close_to_tell": 5}, "mean_difference": 0.00167, "mean_absolute_difference_as_percent_of_the_mean_size": 0.1, "mean_absolute_difference_in_changes_between_members_as_percent_of_their_mean_size": 0.7}, "BEEF-vdW against rev-vdW-DF2": {"on_each_member's_sign": {"agree": 6, "disagree": 0}, "on_each_pair's_order": {"agree": 9, "disagree": 0, "too_close_to_tell": 6}, "mean_difference": 0.07, "mean_absolute_difference_as_percent_of_the_mean_size": 4.6, "mean_absolute_difference_in_changes_between_members_as_percent_of_their_mean_size": 4.4}}}]}